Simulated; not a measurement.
{"formula": "RaAgTeF", "space_group": "P4/nmm", "property": "effective masses", "method": {"name": "r²SCAN+rVV10 without spin–orbit coupling or phonons, as the bare bands' conductivity masses, averaged over each edge's carriers at 300 K", "program": "The DFT code and BoltzTraP2 26.3.1", "known_error": "In our tests against HSE06 with spin–orbit coupling, r²SCAN's mean masses were 8% off for the electrons of 12 semiconductors and 13% off for the holes of nine, which were mostly too light."}, "notes": ["A carrier's mass is the harmonic mean over directions.", "The distance to the next band is the least at one k-point, among the states within 0.1 eV of the edge.", "Spin–orbit coupling on its heavy atoms can change the masses markedly.", "Spin–orbit coupling splits a degenerate valence top, and can make the holes' density-of-states mass lighter.", "The remaining notes are on the crystal's structure and ground state.", "Nearly all the compounds of Ra from which the hull is built are copies of like elements' compounds, so a missing competing phase is likelier than usual.", "r²SCAN+rVV10 puts Cu's and Ag's filled d levels too high, so such a compound's gap is typically 0.6 to 1.1 eV too narrow, and can close.", "With spin–orbit coupling a gap in r²SCAN+rVV10 is usually too narrow, so it needn't be nearer the real one than the gap without."], "structure": {"origin_choice": 2, "cell": {"a": 4.636, "c": 9.615}, "sites": [["Ag", "2a", 0.75, 0.25, 0], ["Ra", "2c", 0.25, 0.25, 0.3491], ["Te", "2c", 0.25, 0.25, 0.8204], ["F", "2b", 0.75, 0.25, 0.5]], "relaxed_in": "r²SCAN+rVV10", "starting_structure": "a guess, made by putting other elements into another crystal's structure, with its cell estimated from like compounds, by learned potentials and a fit to DFT's volumes"}, "values": {"electron_mass_mₑ": 0.24, "electron_masses_by_direction_mₑ": {"in the ab plane": 0.22, "along c": 0.3}, "electron_density_of_states_mass_mₑ": 0.24, "effective_density_of_conduction_states_at_300_K_per_cm3": 2.9e+18, "conduction_bottom_at": "Γ", "distance_to_the_next_conduction_band_eV": 0.3, "hole_mass_mₑ": 0.66, "hole_masses_by_direction_mₑ": {"in the ab plane": 0.44, "along c": 46}, "hole_density_of_states_mass_mₑ": 2.3, "effective_density_of_valence_states_at_300_K_per_cm3": 9e+19, "valence_top_at": "Γ", "distance_to_the_next_valence_band_eV": 0.0}, "ground_state": {"method": "r²SCAN+rVV10", "program": "dft", "energy_above_hull_meV_per_atom": 0, "magnetic_order": "none"}, "notes_on_the_results": {"notes": ["Two bands meet at the valence top, to within 5 meV."]}, "run_times": {"this_property": ["r²SCAN+rVV10 single point with band energies, 3 runs (8 atoms, 75 k-points): from 14 s (bands at 1 k-point) to 37 s (bands at 85 k-points) on 4 vCPUs, summing to 77 s.", "r²SCAN+rVV10 single point with band energies, 4 runs (8 atoms, 75 k-points): from 18 s (bands at 214 k-points) to 26 s (bands at 249 k-points) on 16 vCPUs, summing to 84 s.", "BoltzTraP2, band interpolation and Boltzmann transport (8 atoms, 4 bands, 564 irreducible k-points): 13 s on 4 vCPUs (Intel Xeon).", "Together these used 28 vCPU-minutes."]}}